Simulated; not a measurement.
{"property": "local vibrational modes of a defect", "host": "α-Al₂O₃", "formula": "Al2O3", "defect": "Hf on a site of Al paired with Si on a site of Al", "symbol": "Hf_Al–Si_Al", "charge": "0", "space_group_of_the_host": "R-3c", "series": ["Local modes of Si on a site of Al paired with another defect, in α-Al₂O₃", "Local modes of Hf_Al–Si_Al in α-Al₂O₃, by charge", "Local modes of Hf_Al–Si_Al(0) across hosts"], "method": "Every value is calculated by DFT, and not measured, in the plane-wave PAW program VASP 6.6.1, and is in the meta-GGA r²SCAN unless it's under another method's name. The cell has 80 sites, on the lattice of r²SCAN in our DFT code, with one mean-value k-point, a cutoff of 500 eV and the PAW files Al, Hf_sv_GW, O_GW_new and Si. Each run began with a rough one in PBEsol. The form and spin that it starts from were the lowest at this charge in HSE06, in a search of many sites, shapes and spins in our DFT code, on an earlier build, in which this charge is stable for some Fermi levels. That leaves out states whose carrier spreads into the host's bands. Such a search misses a lower form in about 4% of cases. r²SCAN relaxed that start, and moved the light atom (Si#1) by ±0.02 Å along three axes. The other force constants began as the perfect supercell's in r²SCAN, with guessed springs for new bonds. Those that a local mode needs were then calculated, by further moves along it, until at least 95% of it lay along calculated moves. That analysis is by our own code. To compare methods, the screened hybrid HSE06 and the GGAs PBEsol and RPBE were each set to relax the defect in that cell, and to move one light atom there along its stiffest axis. All keep that one lattice. Each method's own would change its values. There is no dispersion term, spin–orbit coupling, temperature or zero-point expansion of the lattice.", "lab_check": "For modes of heavier atoms, r²SCAN passed a check against 45 measured lines in semiconductors, with none in an oxide. It found no mode for one. Its harmonic values of the rest were 2.0% off on average and 9% at worst, and its changes between defects in one host were 8% off, with the right sign in 269 of the 270 that were over 3%. HSE06 was about 2% off, and PBEsol and RPBE 3 to 4% too low. Over both H and heavier atoms, 45 isotope shifts were 4.6% off. Most of the measured lines were read in abstracts, reviews and tables, and no mode in a gap of the host's bands was among them.", "known_error": "In 95 defects in oxides, nitrides and other crystals with wide gaps, a cell of about twice this size changed local modes by 0.5% on average and 2.6% at most, but for one that relaxed otherwise. A 2×2×2 k-mesh changed those of about 120 defects by 0.2% on average and 3% at most. Harder PAW files at 950 eV changed 115 defects' modes by 0.5% on average and 7% at most. Moving every atom changed three defects' by at most 0.2%. A mode near a band's edge can count as local in one cell and not in another, and one can be missed if it's weakly localised, above all in a gap, or if it lies mostly on a displaced neighbour. Under 1,000 cm⁻¹ HSE06's values, which come from its forces, are now and then rough. ", "definitions": "A local mode here lies outside the perfect crystal's phonon bands (over 1% above their top, or in a gap and 2.5% clear of them), and has at least 30% of its kinetic energy on the light atoms and their neighbours. The defect's other atoms may have modes of their own, which are given apart, and only where they were calculated and lie over 2% above the bands. The point group is that of the atoms within about 3 Å of the defect, to 0.05 Å. Modes that it makes degenerate are given as one, at their mean, since the cell's shape and its k-points can split them, and can lower the point group too. Wavenumbers are harmonic unless they're called anharmonic, and are for each element's commonest isotope. Whether a mode shows in infrared absorption or Raman scattering isn't calculated. A light atom's force constants and own wavenumbers are with every other atom held, along its three principal axes, and aren't lines of a spectrum. Its quartiles are those of the wavenumbers among which its kinetic energy along that axis is shared once all atoms move. Inside the host's bands these are rough, since they rest mostly on the perfect crystal's force constants, and are no sharp lines. A small v is a vacancy.", "structure_in_r²SCAN": {"shape": "One Si lies on a 6-fold site of Al, with 3 O at 1.72 Å. One Hf lies 0.42 Å from a 6-fold site of Al, with 6 O at 2.02 to 2.16 Å and 1 Si at 2.52 Å. Those two atoms are 2.52 Å apart.", "point_group": "C3", "atoms_Å": {"Si#1": "0.000 0.000 0.000", "O#2": "-0.705 1.438 0.627", "O#3": "-0.892 -1.329 0.629", "O#4": "1.599 -0.110 0.627", "Hf#5": "-0.001 0.001 -2.517"}, "largest_force_left_eV/Å": 0.009}, "electrons_in_r²SCAN": {"net_spin_μB": 0, "least_gap_within_one_spin_at_the_k_point_eV": 3.51, "energies_of_other_net_spins_above_it_unrelaxed_eV": {"2 μB": 3.15}}, "top_of_the_host's_phonon_bands_in_r²SCAN": "877 cm⁻¹, from the force constants of a perfect cell of 190 sites. Those lack the long-range field of the longest longitudinal optical waves, which may lie higher, or in a gap. Without that field a gap among the optical bands can also close, and a mode in it then isn't listed.", "local_modes": "In r²SCAN none was found about Si#1, whose motion is shared among the host's own modes, or only weakly localised.", "light_atoms_in_r²SCAN": [{"atom": "Si#1", "neighbours_Å": {"O#3": 1.72, "O#2": 1.72, "O#4": 1.721}, "principal_axes": [{"axis": "0.00 -0.03 1.00", "force_constant_eV/Å²": 30.3, "own_wavenumber_cm⁻¹": 543, "quartiles_cm⁻¹": [410, 470, 630]}, {"axis": "0.19 0.98 0.03", "force_constant_eV/Å²": 29.2, "own_wavenumber_cm⁻¹": 533, "quartiles_cm⁻¹": [310, 450, 610]}, {"axis": "0.98 -0.19 -0.01", "force_constant_eV/Å²": 29.2, "own_wavenumber_cm⁻¹": 532, "quartiles_cm⁻¹": [310, 450, 610]}]}], "own_wavenumber_of_Si#1_along_its_stiffest_axis": {"by_method_cm⁻¹": {"r²SCAN": 543, "HSE06": 545, "PBEsol": 525, "RPBE": 532}, "methods'_range_as_%_of_their_mean": 3.8}, "bonds_by_method_Å": {"mean from Si#1 to O#3, O#2 and O#4": {"r²SCAN": 1.72, "HSE06": 1.717, "PBEsol": 1.735, "RPBE": 1.732}}, "host_crystal": {"primitive_cell_Å": ["-4.7596 0.0000 0.0000", "2.3798 -4.1219 0.0000", "-2.3798 1.3740 4.3321"], "supercell_matrices": {"80 sites": [[-2, -2, 0], [-2, 0, 0], [0, 0, -2]]}}, "run_times": ["r²SCAN relaxation, force constants and local modes, in VASP, in the small cell (80 atoms): 1,554 s on 16 vCPUs (AMD EPYC).", "HSE06 relaxation and displacements, in VASP, in the small cell (80 atoms): 888 s on 16 vCPUs (AMD EPYC).", "PBEsol relaxation and displacements, in VASP, in the small cell (80 atoms): 178 s on 16 vCPUs (AMD EPYC).", "RPBE relaxation and displacements, in VASP, in the small cell (80 atoms): 216 s on 16 vCPUs (Intel Xeon).", "r²SCAN single point at another spin, in VASP, in the small cell (80 atoms): 184 s on 16 vCPUs (AMD EPYC)."]}